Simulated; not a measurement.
{"material": "R-3m KTbS₂(0001) on I4/mmm SrO₂(001)", "family": "junctions of semiconductors and insulators", "design": {"substrate": "SrO2", "film": "KTbS2", "fit": 1}, "method": "One abrupt interface between two stoichiometric slabs in vacuum, at 0 K, with the film strained to the substrate. Indices are on the axes of each space group's standard setting. Each crystal was relaxed beforehand in r²SCAN+rVV10 in VASP. The learned potential PET-MAD ranked its faces and endings, and with D3 chose the arrangement, and but for magnetic metals and some other magnets set the film's thinning and inner displacements and each slab's far face, which DFT holds as they are. r²SCAN+rVV10 in our DFT code (PAW, 480 eV, dipole correction) relaxed up to 6 Å on each side of the interface, and the same atoms of each slab alone, for up to three pairs of endings. The values are those of the pair with the highest work of separation less the cost of its two cuts, which is the potential's less what the bare slabs gain in DFT. Band edges are those of the unstrained bulk crystals in HSE06, plus any spin–orbit shift from r²SCAN in VASP, lined up by the atoms' potentials in each slab's middle, and followed to the interface along any field there.", "check_against_measurements": {"summary": "The valence offsets were compared with published measurements on 103 pairs, whatever face was measured, and the conduction offsets on 40, many of them derived from measured gaps. They were 0.91 and 0.93 eV off (root mean square). Half of the valence offsets were within 0.38 eV, but 19 missed by over 1 eV, and the worst by 3.9 eV. Sorted afterwards, those with a face that is said to be made neutral by a partly filled plane, or with a warning of a field, did no better than predicting no change, and those with a gap of over 6 eV were about 1.2 eV off. The work and the dipole are unchecked. About a fifth of the library was added after this comparison: most of its magnets, ordered alloys and semimetals, every crystal of over 24 atoms, and those with Pr, Nd or a noble gas.", "properties": {"valence offset": {"bar": "missed, with a mean error in a change of 0.92 eV, against a bar of 0.35 and 1.76 for predicting no change", "least_change_taken_as_resolved": "0.95 eV"}, "conduction offset": {"bar": "missed, with a mean error in a change of 0.70 eV, against a bar of 0.35 and 1.42 for predicting no change", "least_change_taken_as_resolved": "0.95 eV"}}}, "known_limit": "Where our DFT code holds a lanthanide's 4f shell in the core, it uses pslibrary's PAW files with an added f projector. That projector was set by agreement with VASP, so a repeat in VASP isn't wholly independent. Our DFT code often warns that a k-mesh, which is shifted off Γ, lacks the crystal's symmetry. For 107 bulk crystals with that warning, the HSE06 gaps were within 0.1 eV of VASP's. Its effect on the slabs is untested.", "warnings": ["The 4f electrons of Tb are held in the core, as for a trivalent atom, by pslibrary's PAW files with an added f projector that was set by agreement with VASP.", "Nothing tests how far the two crystals would react in time, or whether this interface could be grown. Other faces, endings or oxygen contents can give very different values."], "caution": "Some of these results are doubtful; see the notes after them.", "substrate": {"formula": "SrO2", "space_group": "I4/mmm", "lattice_lengths_A": [3.532, 3.532, 6.64], "face": "(001)", "cells_in_the_ending": 1, "outer_planes_before_relaxing": "O, Sr at 0.7 Å, O at 1.5 Å", "on_the_relaxed_bare_face": "each element's outermost atom lies at a depth of 0.0 Å for O and 0.8 Å for Sr", "hse06_gap_eV": 4.7, "r2scan_rvv10_gap_without_spin_orbit_coupling_eV": 3.46, "spin_orbit_coupling_included": true, "bare_ionisation_energy_eV": 5.97, "bare_electron_affinity_eV": 1.27}, "film": {"formula": "KTbS2", "space_group": "R-3m", "lattice_lengths_A": [4.038, 4.038, 21.829], "face": "(0001)", "cells_in_the_ending": 2, "outer_planes_before_relaxing": "K, S₂ at 2.1 Å", "on_the_relaxed_bare_face": "each element's outermost atom lies at a depth of 0.0 Å for K, 1.8 Å for S and 3.3 Å for Tb", "note": "The lattice lengths are the unstrained crystal's, and the bare levels the strained film's.", "hse06_gap_eV": 3.14, "r2scan_rvv10_gap_without_spin_orbit_coupling_eV": 2.6, "spin_orbit_coupling_included": true, "bare_ionisation_energy_eV": 2.36, "bare_electron_affinity_eV": -0.78}, "fit": "8 cells of KTbS₂(0001) on 9 of SrO₂(001), with [11-20] along [120], in 112.3 Å² and 258 atoms; the film is strained by +3.1% and −3.7% in the plane and +0.4% along its normal", "values": {"valence_offset_eV": 3.45, "conduction_offset_eV": 1.88, "work_of_separation_J_per_m2": 0.22, "shortest_distance_across_A": 2.6, "interface_dipole_eV": -0.16, "alignment": "staggered (type II), with the lower conduction edge in SrO₂ and the higher valence edge in KTbS₂"}, "standard_errors": {}, "definitions": {"valence_offset_eV": "The film's valence edge less the substrate's.", "conduction_offset_eV": "The film's conduction edge less the substrate's.", "work_of_separation_J_per_m2": "The energy to part the interface into two relaxed slabs, with the film still strained.", "shortest_distance_across_A": "The shortest distance between an atom of the substrate and one of the film.", "interface_dipole_eV": "How far joining raises the film's levels against the substrate's, from where a common vacuum level puts them."}, "search": ["the learned potential PET-MAD, with D3's dispersion, relaxed 32 placings, and has a work of separation of 0.42 J/m² for this one", "SrO₂ ends, before relaxing and in one cell of its face, in O, Sr at 0.7 Å, O at 1.5 Å", "KTbS₂(0001) is made neutral by a partly filled outer plane, and ends, before relaxing and in 2 cells of its face, in K, S₂ at 2.1 Å", "the potential has no spin, and was given Y in place of Tb"], "other_endings": [], "bonding": "shortest distance across 2.60 Å (K–O, the film's atom first); contacts within 1.17 times their covalent radii and 0.7 Å of both atoms' shortest: K–O 3.6 per nm² at 2.60–2.92 Å", "structure": {"cell_A": [[3.532, 7.063, 0.0], [-14.127, 3.532, 0.0], [0.0, 0.0, 56.0]], "symbols": "O Sr O O Sr O O Sr O O Sr O O Sr O O Sr O O Sr O O Sr O O Sr O O Sr O O Sr O O Sr O O Sr O O Sr O O Sr O O Sr O O Sr O O Sr O O Sr O O Sr O O Sr O O Sr O O Sr O O Sr O O Sr O O Sr O O Sr O O Sr O O Sr O O Sr O O Sr O O Sr O O Sr O O Sr O O Sr O O Sr O O Sr O O Sr O O Sr O O Sr O O Sr O O Sr O O Sr O O Sr O O Sr O O Sr O O Sr O O Sr O O Sr O O Sr O O Sr O O Sr O O Sr O O Sr O K S S Tb Tb S S K K S S Tb Tb S S K K S S Tb Tb S S K K S S Tb Tb S S K K S S Tb Tb S S K K S S Tb Tb S S K K S S Tb Tb S S K K S S Tb Tb S S K K S S Tb Tb S S K K S S Tb Tb S S K K S S Tb Tb S S K K S S Tb Tb S S K", "substrate_atoms": 162, "positions_from_the_learned_potential_A": [[-7.07, 7.06, 7.03], [-8.83, 5.29, 7.83], [-7.07, 7.06, 8.54], [-8.84, 5.3, 10.39], [-10.6, 3.53, 11.14], [-8.83, 5.3, 11.88], [-10.6, 3.53, 13.7], [-8.83, 5.3, 14.45], [-10.6, 3.53, 15.2], [-8.83, 5.3, 17.02], [-10.6, 3.53, 17.77], [-8.83, 5.3, 18.52], [-10.6, 3.53, 20.34], [-8.82, 5.29, 21.03], [-10.59, 3.53, 21.83], [-8.83, 5.3, 23.75], [-10.59, 3.52, 24.26], [-8.86, 5.33, 25.27], [-10.6, 3.52, 7.03], [-8.83, 8.82, 7.83], [-10.6, 3.53, 8.54], [-8.84, 8.83, 10.39], [-10.6, 7.06, 11.14], [-8.83, 8.83, 11.88], [-10.6, 7.06, 13.7], [-8.83, 8.83, 14.45], [-10.6, 7.06, 15.2], [-8.83, 8.83, 17.02], [-10.6, 7.06, 17.77], [-8.83, 8.83, 18.52], [-10.6, 7.06, 20.34], [-8.83, 8.83, 21.03], [-10.58, 7.05, 21.84], [-8.84, 8.83, 23.72], [-10.61, 7.08, 24.29], [-8.81, 8.83, 25.22], [-3.54, 7.06, 7.03], [-5.3, 5.29, 7.83], [-3.53, 7.06, 8.54], [-5.31, 5.3, 10.39], [-7.07, 3.53, 11.14], [-5.3, 5.3, 11.88], [-7.06, 3.53, 13.7], [-5.3, 5.3, 14.45], [-7.06, 3.53, 15.2], [-5.3, 5.3, 17.02], [-7.06, 3.53, 17.77], [-5.3, 5.3, 18.52], [-7.06, 3.53, 20.34], [-5.3, 5.3, 21.04], [-7.06, 3.53, 21.85], [-5.3, 5.29, 23.7], [-7.07, 3.54, 24.42], [-5.25, 5.29, 25.22], [-7.07, 3.52, 7.03], [-5.3, 8.82, 7.83], [-7.07, 3.53, 8.54], [-5.31, 8.83, 10.39], [-7.07, 7.06, 11.14], [-5.3, 8.83, 11.88], [-7.06, 7.06, 13.7], [-5.3, 8.83, 14.45], [-7.06, 7.06, 15.2], [-5.3, 8.83, 17.02], [-7.06, 7.06, 17.77], [-5.3, 8.83, 18.52], [-7.06, 7.06, 20.34], [-5.29, 8.83, 21.04], [-7.07, 7.06, 21.84], [-5.29, 8.83, 23.68], [-7.04, 7.05, 24.34], [-5.32, 8.85, 25.2], [-0.0, 7.06, 7.03], [-1.77, 5.29, 7.83], [-0.0, 7.06, 8.54], [-1.78, 5.3, 10.39], [-3.54, 3.53, 11.14], [-1.77, 5.3, 11.88], [-3.53, 3.53, 13.7], [-1.77, 5.3, 14.45], [-3.53, 3.53, 15.2], [-1.77, 5.3, 17.02], [-3.53, 3.53, 17.77], [-1.77, 5.3, 18.52], [-3.53, 3.53, 20.34], [-1.76, 5.29, 21.03], [-3.52, 3.52, 21.83], [-1.76, 5.3, 23.73], [-3.54, 3.53, 24.26], [-1.77, 5.32, 25.24], [-3.54, 3.52, 7.03], [-5.3, 1.76, 7.83], [-3.53, 3.53, 8.54], [-5.31, 1.77, 10.39], [-3.54, 7.06, 11.14], [-5.3, 1.77, 11.88], [-3.53, 7.06, 13.7], [-5.3, 1.77, 14.45], [-3.53, 7.06, 15.2], [-5.3, 1.77, 17.02], [-3.53, 7.06, 17.77], [-5.3, 1.77, 18.52], [-3.53, 7.06, 20.34], [-5.3, 1.77, 21.04], [-3.52, 7.05, 21.84], [-5.3, 1.77, 23.73], [-3.55, 7.08, 24.33], [-5.26, 1.75, 25.25], [-10.6, 7.06, 7.03], [-12.36, 5.29, 7.83], [-10.6, 7.06, 8.54], [-12.37, 5.3, 10.39], [3.53, 7.06, 11.14], [-12.36, 5.3, 11.88], [0.0, 0.0, 13.7], [-12.36, 5.3, 14.45], [0.0, 0.0, 15.2], [-12.36, 5.3, 17.02], [0.0, 0.0, 17.77], [-12.36, 5.3, 18.52], [0.0, 0.0, 20.34], [-12.37, 5.3, 21.04], [-14.11, 3.53, 21.84], [-12.36, 5.29, 23.73], [-0.02, 0.02, 24.38], [-12.3, 5.28, 25.25], [3.53, 7.06, 7.03], [1.76, 5.29, 7.83], [-10.6, 10.59, 8.54], [1.76, 5.3, 10.39], [-0.0, 3.53, 11.14], [1.77, 5.3, 11.88], [0.0, 3.53, 13.7], [1.77, 5.3, 14.45], [0.0, 3.53, 15.2], [1.77, 5.3, 17.02], [0.0, 3.53, 17.77], [1.77, 5.3, 18.52], [0.0, 3.53, 20.34], [1.77, 5.3, 21.04], [0.0, 3.53, 21.84], [1.76, 5.3, 23.68], [0.02, 3.52, 24.4], [1.78, 5.31, 25.2], [-0.0, 3.52, 7.03], [-1.77, 1.76, 7.83], [-0.0, 3.53, 8.54], [-1.78, 1.77, 10.39], [-0.0, 7.06, 11.14], [-1.77, 1.77, 11.88], [0.0, 7.06, 13.7], [-1.77, 1.77, 14.45], [0.0, 7.06, 15.2], [-1.77, 1.77, 17.02], [0.0, 7.06, 17.77], [-1.77, 1.77, 18.52], [0.0, 7.06, 20.34], [-1.76, 1.76, 21.04], [-0.0, 7.07, 21.84], [-1.76, 1.77, 23.72], [0.02, 7.05, 24.29], [-1.81, 1.8, 25.24], [-10.0, 5.21, 48.97], [-8.04, 4.03, 47.09], [-10.22, 7.54, 47.13], [-12.2, 6.36, 45.66], [-8.19, 6.34, 45.59], [-10.16, 5.17, 44.14], [1.79, 5.15, 44.14], [-10.34, 7.49, 42.01], [-8.13, 3.96, 42.01], [-8.26, 6.33, 39.85], [-12.23, 6.33, 39.85], [-6.22, 5.14, 38.35], [-10.19, 5.14, 38.35], [-10.35, 7.49, 36.86], [-8.14, 3.95, 36.86], [-12.25, 6.32, 34.7], [-8.28, 6.32, 34.7], [-10.23, 5.1, 32.64], [-6.29, 5.12, 32.63], [-8.18, 3.91, 31.06], [-10.43, 7.45, 31.14], [-12.34, 6.24, 29.67], [-8.41, 6.27, 29.64], [-10.38, 5.08, 27.66], [-3.82, 1.68, 48.97], [-1.86, 0.49, 47.09], [-4.04, 4.0, 47.13], [-6.02, 2.83, 45.66], [-2.0, 2.81, 45.59], [-3.98, 1.64, 44.14], [-6.15, 5.15, 44.14], [-4.16, 3.96, 42.01], [1.58, 7.49, 42.01], [-2.08, 2.79, 39.85], [-6.05, 2.79, 39.85], [-0.04, 1.61, 38.35], [-4.01, 1.61, 38.35], [-4.17, 3.95, 36.86], [1.57, 7.49, 36.86], [-6.07, 2.79, 34.7], [-2.1, 2.79, 34.7], [-4.05, 1.57, 32.64], [-0.11, 1.59, 32.62], [1.53, 7.44, 31.06], [-4.25, 3.92, 31.15], [-6.16, 2.71, 29.69], [-2.22, 2.74, 29.64], [-4.21, 1.56, 27.7], [-8.23, 8.74, 48.97], [-6.27, 7.56, 47.09], [-11.99, 4.0, 47.13], [-10.44, 9.89, 45.66], [-9.95, 2.81, 45.59], [-8.4, 8.71, 44.14], [0.03, 1.62, 44.14], [-12.1, 3.96, 42.01], [-6.36, 7.49, 42.01], [-10.03, 2.79, 39.85], [-10.47, 9.86, 39.85], [-4.45, 8.67, 38.35], [-8.42, 8.67, 38.35], [-12.12, 3.95, 36.86], [-6.38, 7.49, 36.86], [-10.48, 9.85, 34.7], [-10.04, 2.79, 34.7], [-8.46, 8.63, 32.63], [-4.52, 8.65, 32.63], [-6.42, 7.44, 31.06], [-12.2, 3.93, 31.13], [-10.59, 9.77, 29.68], [-10.16, 2.75, 29.63], [-8.64, 8.6, 27.76], [-2.05, 5.21, 48.97], [-0.09, 4.03, 47.09], [-2.28, 7.54, 47.13], [-4.26, 6.36, 45.66], [-0.24, 6.34, 45.59], [-2.22, 5.17, 44.14], [-4.39, 8.68, 44.14], [-2.39, 7.49, 42.01], [-0.18, 3.96, 42.01], [-0.31, 6.33, 39.85], [-4.29, 6.33, 39.85], [1.73, 5.14, 38.35], [-2.24, 5.14, 38.35], [-2.4, 7.49, 36.86], [-0.2, 3.95, 36.86], [-4.3, 6.32, 34.7], [-0.33, 6.32, 34.7], [-2.28, 5.1, 32.64], [1.66, 5.12, 32.63], [-0.23, 3.91, 31.05], [-2.48, 7.46, 31.14], [-4.4, 6.25, 29.69], [-0.46, 6.28, 29.63], [-2.47, 5.08, 27.73]], "relaxed_positions_A": [[-7.07, 7.06, 7.03], [-8.83, 5.29, 7.83], [-7.07, 7.06, 8.54], [-8.84, 5.3, 10.39], [-10.6, 3.53, 11.14], [-8.83, 5.3, 11.88], [-10.6, 3.53, 13.7], [-8.83, 5.3, 14.45], [-10.6, 3.53, 15.2], [-8.83, 5.3, 17.02], [-10.6, 3.53, 17.77], [-8.83, 5.3, 18.52], [-10.6, 3.53, 20.34], [-8.82, 5.29, 21.09], [-10.6, 3.54, 21.82], [-8.82, 5.28, 23.7], [-10.58, 3.51, 24.28], [-8.88, 5.32, 25.2], [-10.6, 3.52, 7.03], [-8.83, 8.82, 7.83], [-10.6, 3.53, 8.54], [-8.84, 8.83, 10.39], [-10.6, 7.06, 11.14], [-8.83, 8.83, 11.88], [-10.6, 7.06, 13.7], [-8.83, 8.83, 14.45], [-10.6, 7.06, 15.2], [-8.83, 8.83, 17.02], [-10.6, 7.06, 17.77], [-8.83, 8.83, 18.52], [-10.6, 7.06, 20.34], [-8.83, 8.83, 21.08], [-10.58, 7.04, 21.82], [-8.84, 8.83, 23.68], [-10.61, 7.07, 24.31], [-8.82, 8.81, 25.18], [-3.54, 7.06, 7.03], [-5.3, 5.29, 7.83], [-3.53, 7.06, 8.54], [-5.31, 5.3, 10.39], [-7.07, 3.53, 11.14], [-5.3, 5.3, 11.88], [-7.06, 3.53, 13.7], [-5.3, 5.3, 14.45], [-7.06, 3.53, 15.2], [-5.3, 5.3, 17.02], [-7.06, 3.53, 17.77], [-5.3, 5.3, 18.52], [-7.06, 3.53, 20.34], [-5.31, 5.3, 21.09], [-7.06, 3.53, 21.83], [-5.31, 5.29, 23.65], [-7.06, 3.53, 24.52], [-5.26, 5.28, 25.15], [-7.07, 3.52, 7.03], [-5.3, 8.82, 7.83], [-7.07, 3.53, 8.54], [-5.31, 8.83, 10.39], [-7.07, 7.06, 11.14], [-5.3, 8.83, 11.88], [-7.06, 7.06, 13.7], [-5.3, 8.83, 14.45], [-7.06, 7.06, 15.2], [-5.3, 8.83, 17.02], [-7.06, 7.06, 17.77], [-5.3, 8.83, 18.52], [-7.06, 7.06, 20.34], [-5.29, 8.83, 21.09], [-7.08, 7.07, 21.83], [-5.29, 8.82, 23.64], [-7.04, 7.04, 24.39], [-5.32, 8.83, 25.14], [-0.0, 7.06, 7.03], [-1.77, 5.29, 7.83], [-0.0, 7.06, 8.54], [-1.78, 5.3, 10.39], [-3.54, 3.53, 11.14], [-1.77, 5.3, 11.88], [-3.53, 3.53, 13.7], [-1.77, 5.3, 14.45], [-3.53, 3.53, 15.2], [-1.77, 5.3, 17.02], [-3.53, 3.53, 17.77], [-1.77, 5.3, 18.52], [-3.53, 3.53, 20.34], [-1.76, 5.29, 21.08], [-3.53, 3.52, 21.82], [-1.75, 5.28, 23.69], [-3.54, 3.53, 24.27], [-1.79, 5.3, 25.19], [-3.54, 3.52, 7.03], [-5.3, 1.76, 7.83], [-3.53, 3.53, 8.54], [-5.31, 1.77, 10.39], [-3.54, 7.06, 11.14], [-5.3, 1.77, 11.88], [-3.53, 7.06, 13.7], [-5.3, 1.77, 14.45], [-3.53, 7.06, 15.2], [-5.3, 1.77, 17.02], [-3.53, 7.06, 17.77], [-5.3, 1.77, 18.52], [-3.53, 7.06, 20.34], [-5.31, 1.77, 21.08], [-3.52, 7.05, 21.83], [-5.31, 1.76, 23.7], [-3.55, 7.07, 24.38], [-5.25, 1.73, 25.19], [-10.6, 7.06, 7.03], [-12.36, 5.29, 7.83], [-10.6, 7.06, 8.54], [-12.37, 5.3, 10.39], [3.53, 7.06, 11.14], [-12.36, 5.3, 11.88], [0.0, 0.0, 13.7], [-12.36, 5.3, 14.45], [0.0, 0.0, 15.2], [-12.36, 5.3, 17.02], [0.0, 0.0, 17.77], [-12.36, 5.3, 18.52], [0.0, 0.0, 20.34], [-12.37, 5.3, 21.09], [-14.12, 3.52, 21.83], [-12.37, 5.29, 23.69], [-0.01, 0.01, 24.47], [-12.31, 5.27, 25.19], [3.53, 7.06, 7.03], [1.76, 5.29, 7.83], [-10.6, 10.59, 8.54], [1.76, 5.3, 10.39], [-0.0, 3.53, 11.14], [1.77, 5.3, 11.88], [0.0, 3.53, 13.7], [1.77, 5.3, 14.45], [0.0, 3.53, 15.2], [1.77, 5.3, 17.02], [0.0, 3.53, 17.77], [1.77, 5.3, 18.52], [0.0, 3.53, 20.34], [1.77, 5.3, 21.09], [-0.0, 3.53, 21.83], [1.77, 5.29, 23.64], [0.01, 3.51, 24.48], [1.77, 5.29, 25.14], [-0.0, 3.52, 7.03], [-1.77, 1.76, 7.83], [-0.0, 3.53, 8.54], [-1.78, 1.77, 10.39], [-0.0, 7.06, 11.14], [-1.77, 1.77, 11.88], [0.0, 7.06, 13.7], [-1.77, 1.77, 14.45], [0.0, 7.06, 15.2], [-1.77, 1.77, 17.02], [0.0, 7.06, 17.77], [-1.77, 1.77, 18.52], [0.0, 7.06, 20.34], [-1.75, 1.76, 21.09], [-0.01, 7.07, 21.82], [-1.75, 1.75, 23.67], [0.02, 7.04, 24.32], [-1.81, 1.78, 25.18], [-10.0, 5.23, 48.96], [-8.03, 4.05, 47.08], [-10.22, 7.56, 47.12], [-12.2, 6.38, 45.66], [-8.18, 6.36, 45.59], [-10.16, 5.2, 44.13], [1.8, 5.18, 44.13], [-10.33, 7.52, 42.0], [-8.12, 3.99, 42.0], [-8.26, 6.35, 39.84], [-12.23, 6.35, 39.84], [-6.21, 5.16, 38.35], [-10.18, 5.16, 38.35], [-10.35, 7.51, 36.85], [-8.14, 3.98, 36.85], [-12.25, 6.34, 34.69], [-8.27, 6.34, 34.69], [-10.23, 5.13, 32.55], [-6.28, 5.15, 32.55], [-8.19, 3.93, 31.02], [-10.44, 7.48, 31.08], [-12.36, 6.27, 29.56], [-8.4, 6.28, 29.55], [-10.38, 5.09, 27.7], [-3.82, 1.7, 48.96], [-1.85, 0.52, 47.08], [-4.04, 4.03, 47.12], [-6.02, 2.85, 45.66], [-2.0, 2.83, 45.59], [-3.98, 1.66, 44.13], [-6.15, 5.18, 44.13], [-4.15, 3.99, 42.0], [1.59, 7.52, 42.0], [-2.08, 2.82, 39.84], [-6.05, 2.82, 39.84], [-0.03, 1.63, 38.35], [-4.0, 1.63, 38.35], [-4.17, 3.98, 36.85], [1.57, 7.51, 36.85], [-6.06, 2.81, 34.69], [-2.09, 2.81, 34.69], [-4.05, 1.6, 32.55], [-0.1, 1.61, 32.55], [1.52, 7.46, 31.02], [-4.26, 3.95, 31.08], [-6.18, 2.74, 29.56], [-2.22, 2.75, 29.55], [-4.21, 1.56, 27.73], [-8.23, 8.76, 48.96], [-6.27, 7.58, 47.08], [-11.99, 4.03, 47.12], [-10.43, 9.91, 45.66], [-9.95, 2.83, 45.59], [-8.39, 8.73, 44.13], [0.03, 1.64, 44.13], [-12.1, 3.99, 42.0], [-6.36, 7.52, 42.0], [-10.02, 2.82, 39.84], [-10.46, 9.88, 39.84], [-4.45, 8.69, 38.35], [-8.42, 8.69, 38.35], [-12.11, 3.98, 36.85], [-6.37, 7.51, 36.85], [-10.48, 9.87, 34.69], [-10.04, 2.81, 34.69], [-8.46, 8.66, 32.55], [-4.51, 8.68, 32.55], [-6.42, 7.46, 31.02], [-12.21, 3.95, 31.07], [-10.6, 9.81, 29.57], [-10.16, 2.76, 29.54], [-8.62, 8.61, 27.76], [-2.05, 5.23, 48.96], [-0.09, 4.05, 47.08], [-2.27, 7.56, 47.12], [-4.25, 6.38, 45.66], [-0.24, 6.36, 45.59], [-2.21, 5.2, 44.13], [-4.39, 8.71, 44.13], [-2.39, 7.52, 42.0], [-0.18, 3.99, 42.0], [-0.31, 6.35, 39.84], [-4.28, 6.35, 39.84], [1.73, 5.16, 38.35], [-2.24, 5.16, 38.35], [-2.4, 7.51, 36.85], [-0.19, 3.98, 36.85], [-4.3, 6.34, 34.69], [-0.33, 6.34, 34.69], [-2.28, 5.13, 32.55], [1.67, 5.14, 32.55], [-0.24, 3.93, 31.02], [-2.49, 7.48, 31.08], [-4.42, 6.27, 29.57], [-0.45, 6.29, 29.54], [-2.43, 5.08, 27.75]], "largest_force_eV_per_A": 0.07}, "notes_on_the_results": {"warnings": ["KTbS₂'s bare levels, and so the dipole, are those of its partly filled plane, and may be far from a real surface's. So may the line-up, where the crystals hardly bond."]}, "run_times": ["structure search with the learned potential PET-MAD and D3 (258 atoms): 625 s on 16 vCPUs (AMD EPYC).", "r²SCAN+rVV10 potentials and edges of a bulk crystal in our DFT code, 2 runs (3 to 4 atoms): 4 to 7 s each on 16 vCPUs (AMD EPYC, Intel Xeon).", "HSE06 band edges of a bulk crystal in our DFT code (3 atoms): 8 s on 16 vCPUs (Intel Xeon).", "HSE06 band edges of a bulk crystal in our DFT code (4 atoms): 38 s on 16 vCPUs (Intel Xeon).", "r²SCAN+rVV10 relaxation of a slab in our DFT code, 3 runs (96 to 258 atoms): 107 to 1,279 s each on 16 vCPUs (AMD EPYC).", "r²SCAN+rVV10 single point of a slab in our DFT code (258 atoms): 216 s on 60 vCPUs (AMD EPYC).", "r²SCAN+rVV10 single point of a slab in our DFT code, 2 runs (96 to 162 atoms): 79 to 153 s each on 16 vCPUs (AMD EPYC, Intel Xeon)."]}